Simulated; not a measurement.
{"formula": "Hf2Rh5Pt", "space_group": "Pbam", "property": "plasma frequency and Fermi velocity", "method": {"name": "r²SCAN", "program": "The DFT code and BoltzTraP2 26.3.1", "known_error": "In our tests on 28 metals, its plasma frequencies missed the measured ones by 13% in the median and were mostly too high, most of all in the magnets Fe and FeSn, at 1.7 and 2.6 times the measured."}, "notes": ["BoltzTraP2 interpolated the bands from 7092 irreducible k-points. The sums over the Fermi surface are at 300 K, without spin–orbit coupling. The plasma frequency is Drude's, unscreened. All electrons are taken to have one mean free path λ, which isn't calculated. Correlations that make electrons heavier are left out."], "structure": {"cell": {"a": 5.542, "b": 11.094, "c": 3.944}, "sites": [["Hf", "4g", 0.2434, 0.1272, 0], ["Rh", "2b", 0, 0, 0.5], ["Rh", "4g", 0.2477, 0.3746, 0], ["Rh", "4h", 0.0041, 0.7506, 0.5], ["Pt", "2d", 0, 0.5, 0.5]], "relaxed_in": "r²SCAN", "starting_structure": "a guess, made by putting other elements into another crystal's structure, and relaxing or resizing it with learned potentials"}, "values": {"plasma_frequency_eV": 5.17, "rms_fermi_velocity_1e5_m_per_s": 5.05, "resistivity_times_mean_free_path_1e-16_ohm_m2": 9.98, "lowest_plasma_frequency_eV": 4.98, "highest_plasma_frequency_eV": 5.52, "resistivity_times_mean_free_path_along_best_axis_1e-16_ohm_m2": 9.08, "resistivity_times_mean_free_path_along_worst_axis_1e-16_ohm_m2": 10.9}, "ground_state": {"method": "r²SCAN", "program": "dft", "energy_above_hull_meV_per_atom": 0, "magnetic_order": "none"}, "notes_on_the_results": {"notes": ["The plasma frequency is 5.52 eV along a, 5.00 along b and 4.98 along c, with a root mean square of 5.17. On their own k-mesh, these sums have 0.61 states per eV and atom at the Fermi level.", "The resistivity times λ is 9.08 × 10⁻¹⁶ Ω m² along a, 10.1 along c and 10.9 along b, with a harmonic mean of 9.98."]}, "run_times": {"this_property": ["r²SCAN single point with band energies, 25 runs (16 atoms, 180 k-points): from 15 s (bands at 64 k-points) to 66 s (bands at 645 k-points) on 16 vCPUs (AMD EPYC), summing to 18 min.", "BoltzTraP2, band interpolation and Boltzmann transport, 5 runs (16 atoms, 14 bands): from 5 s (64 irreducible k-points) to 53 s (2,608 irreducible k-points) on 4 vCPUs (AMD EPYC), summing to 82 s.", "BoltzTraP2, band interpolation and Boltzmann transport (16 atoms, 14 bands, 7,092 irreducible k-points): 5.7 min on 32 vCPUs (AMD EPYC).", "Together these used 7.9 vCPU-hours."]}}